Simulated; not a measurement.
{"material": "Im-3m W(100) on P-42₁m AgYTe₂(001)", "family": "metals on semiconductors and insulators", "design": {"substrate": "AgYTe2", "film": "W", "fit": 1}, "method": "One abrupt interface between two stoichiometric slabs in vacuum, at 0 K, with the film strained to the substrate. Indices are on the axes of each space group's standard setting. Each crystal was relaxed beforehand in r²SCAN+rVV10 in VASP. The learned potential PET-MAD ranked its faces and endings, and with D3 chose the arrangement, and but for magnetic metals and some other magnets set the film's thinning and inner displacements and each slab's far face, which DFT holds as they are. r²SCAN+rVV10 in our DFT code (PAW, 480 eV, dipole correction) relaxed up to 6 Å on each side of the interface, and the same atoms of each slab alone, for up to three pairs of endings. The values are those of the pair with the highest work of separation less the cost of its two cuts, which is the potential's less what the bare slabs gain in DFT. Band edges are those of the unstrained bulk crystals in HSE06, plus any spin–orbit shift from r²SCAN in VASP, lined up by the atoms' potentials in each slab's middle, and followed to the interface along any field there.", "check_against_measurements": {"summary": "The barriers were compared with published measurements on 249 pairs, whatever face was measured and with a pair's two barriers related by its measured gap, and were 0.45 eV off for electrons and 0.53 for holes (root mean square), with the largest misses on wide gaps. Their differences between two substrates under one metal beat predicting none, though for electrons only narrowly without the gaps of over 5 eV, but those between two metals on one substrate didn't: they were 0.44 eV off against 0.38, though 70% of those measured at 0.2 eV or more had the right sign. The works were compared with those of 62 pairs, mostly from liquid drops on ceramics or glass and then raised by 28% (the median by which the solid metals' calculated surface energies exceed their liquids' measured surface tensions), and were 0.76 J/m² too high on average, most of all on nitrides, SiC and diamond, and their differences were worse than predicting none (1.04 against 0.54 J/m²). The dipole is unchecked. Where two metals' barriers were calculated to differ by 0.65 eV or more, the measured difference was typically a third of that, so a ranking of metals is the calculation's, and may not hold in real contacts. The 25 electron barriers that were calculated at 0.6 eV or less, with 1.5 eV or more for holes, were 0.5 eV too low on average. About a fifth of the library was added after this comparison: most of its magnets, ordered alloys and semimetals, every crystal of over 24 atoms, and those with Pr, Nd or a noble gas. Eleven electron barriers with those metals, seven of them Cr's, were then 0.77 eV off, or 0.43 without Cr on BN, which was 2.2 eV too low. Three more were stopped unfinished.", "properties": {"electron barrier": {"bar": "missed, with an error in a change of substrate of 0.63 eV, against a bar of 0.40 and 1.31 for predicting no change", "least_change_taken_as_resolved": "0.65 eV"}, "hole barrier": {"bar": "missed, with an error in a change of substrate of 0.80 eV, against a bar of 0.40 and 1.71 for predicting no change", "least_change_taken_as_resolved": "0.8 eV"}}, "failed": {"a barrier's change between two metals on one substrate": "an error of 0.44 eV, against a bar of 0.40 and 0.38 for predicting no change", "work of separation": "an error in a change of 1.04 J/m², against a bar of 0.45 and 0.54 for predicting no change"}}, "known_limit": "Against measurements of liquid metals on crystals with a gap, this method's works of separation did worse than predicting no change. They are those of ideal, clean faces, and can be many times the measured ones, above all on diamond, SiC and nitrides.", "warnings": ["Nothing tests how far the two crystals would react in time, or whether this interface could be grown. Other faces, endings or oxygen contents can give very different values."], "caution": "Some of these results are doubtful; see the notes after them.", "substrate": {"formula": "AgYTe2", "space_group": "P-42_1m", "lattice_lengths_A": [7.124, 7.124, 4.634], "face": "(001)", "cells_in_the_ending": 1, "outer_planes_before_relaxing": "Te₂, Y at 0.4 Å, Ag₂ at 1.3 Å, Y at 2.3 Å", "on_the_relaxed_bare_face": "each element's outermost atom lies at a depth of 0.0 Å for Te, 0.9 Å for Y and 1.4 Å for Ag", "hse06_gap_eV": 1.44, "r2scan_rvv10_gap_without_spin_orbit_coupling_eV": 1.08, "spin_orbit_coupling_included": true, "bare_ionisation_energy_eV": 5.09, "bare_electron_affinity_eV": 3.65}, "film": {"formula": "W", "space_group": "Im-3m", "lattice_lengths_A": [3.159, 3.159, 3.159], "face": "(100)", "cells_in_the_ending": 1, "outer_planes_before_relaxing": "W, W at 1.6 Å", "note": "The lattice lengths are the unstrained crystal's, and the bare levels the strained film's.", "bare_work_function_eV": 4.21}, "fit": "5 cells of W(100) on 1 of AgYTe₂(001), with [012] along [100], in 50.8 Å² and 80 atoms; the film is strained by +0.9% and +0.9% in the plane and −0.5% along its normal", "values": {"electron_barrier_eV": 0.39, "hole_barrier_eV": 1.04, "work_of_separation_J_per_m2": 2.39, "shortest_distance_across_A": 2.78, "interface_dipole_eV": 0.16}, "standard_errors": {}, "definitions": {"electron_barrier_eV": "The substrate's conduction edge less the Fermi level.", "hole_barrier_eV": "The Fermi level less the substrate's valence edge.", "work_of_separation_J_per_m2": "The energy to part the interface into two relaxed slabs, with the film still strained.", "shortest_distance_across_A": "The shortest distance between an atom of the substrate and one of the film.", "interface_dipole_eV": "How far joining raises the film's levels against the substrate's, from where a common vacuum level puts them."}, "search": ["the learned potential PET-MAD, with D3's dispersion, relaxed 32 placings, and has a work of separation of 2.23 J/m² for this one", "AgYTe₂ ends, before relaxing and in one cell of its face, in Te₂, Y at 0.4 Å, Ag₂ at 1.3 Å, Y at 2.3 Å"], "other_endings": [], "bonding": "shortest distance across 2.78 Å (W–Te, the film's atom first); contacts within 1.17 times their covalent radii and 0.7 Å of both atoms' shortest: W–Te 19.7 per nm² at 2.78–3.35 Å, W–Ag 3.9 per nm² at 2.85–2.86 Å, W–Y 9.9 per nm² at 3.17–3.51 Å", "structure": {"cell_A": [[7.124, 0.0, 0.0], [0.0, 7.124, 0.0], [0.0, 0.0, 48.0]], "symbols": "Te Te Y Ag Ag Y Te Te Te Te Y Ag Ag Y Te Te Te Te Y Ag Ag Y Te Te Te Te Y Ag Ag Y Te Te Te Te Y Ag Ag Y Te Te W W W W W W W W W W W W W W W W W W W W W W W W W W W W W W W W W W W W W W W W", "substrate_atoms": 40, "positions_from_the_learned_potential_A": [[2.02, 1.55, 7.11], [5.11, 5.59, 7.11], [7.12, 3.57, 7.97], [0.0, 0.0, 8.47], [3.56, 3.57, 8.46], [3.56, 0.0, 9.27], [1.51, 5.08, 9.94], [5.61, 2.05, 9.94], [2.12, 1.44, 11.8], [5.0, 5.68, 11.8], [0.0, 3.56, 12.19], [0.0, 0.0, 13.13], [3.56, 3.56, 13.13], [3.56, 0.0, 14.06], [1.44, 5.0, 14.45], [5.68, 2.12, 14.45], [2.12, 1.44, 16.44], [5.0, 5.68, 16.44], [0.0, 3.56, 16.82], [0.0, 0.0, 17.76], [3.56, 3.56, 17.76], [3.56, 0.0, 18.7], [1.44, 5.0, 19.08], [5.68, 2.12, 19.08], [2.12, 1.44, 21.07], [5.0, 5.68, 21.07], [0.0, 3.56, 21.46], [0.0, 0.0, 22.39], [3.56, 3.56, 22.39], [3.56, 0.0, 23.33], [1.44, 5.01, 23.72], [5.68, 2.12, 23.71], [2.31, 1.63, 25.7], [4.81, 5.49, 25.71], [7.12, 3.56, 26.01], [7.12, 7.12, 25.39], [3.53, 3.55, 27.65], [3.55, 0.0, 28.02], [0.81, 5.5, 28.27], [6.31, 1.62, 28.26], [3.56, 0.0, 40.89], [5.7, 6.42, 39.52], [3.56, 0.0, 37.88], [5.69, 6.42, 36.35], [3.56, 0.0, 34.74], [5.68, 6.41, 33.2], [3.56, 0.0, 31.51], [4.29, 2.22, 30.15], [4.99, 4.28, 40.89], [7.12, 3.57, 39.52], [4.98, 4.28, 37.88], [7.12, 3.57, 36.35], [4.98, 4.28, 34.74], [7.12, 3.56, 33.23], [5.01, 4.28, 31.6], [5.87, 6.41, 30.1], [0.71, 5.7, 40.89], [2.85, 4.99, 39.52], [0.71, 5.7, 37.88], [2.84, 4.99, 36.35], [0.71, 5.7, 34.76], [2.85, 5.0, 33.21], [0.72, 5.71, 31.66], [1.25, 0.71, 30.11], [2.14, 2.85, 40.89], [4.27, 2.14, 39.52], [2.13, 2.85, 37.88], [4.27, 2.14, 36.35], [2.14, 2.85, 34.75], [4.26, 2.13, 33.21], [2.11, 2.85, 31.6], [2.83, 4.9, 30.15], [6.41, 1.43, 40.89], [1.42, 0.72, 39.52], [6.41, 1.43, 37.88], [1.42, 0.72, 36.35], [6.4, 1.43, 34.76], [1.43, 0.71, 33.21], [6.4, 1.42, 31.66], [7.12, 3.56, 30.13]], "relaxed_positions_A": [[2.02, 1.55, 7.11], [5.11, 5.59, 7.11], [7.12, 3.57, 7.97], [0.0, 0.0, 8.47], [3.56, 3.57, 8.46], [3.56, 0.0, 9.27], [1.51, 5.08, 9.94], [5.61, 2.05, 9.94], [2.12, 1.44, 11.8], [5.0, 5.68, 11.8], [0.0, 3.56, 12.19], [0.0, 0.0, 13.13], [3.56, 3.56, 13.13], [3.56, 0.0, 14.06], [1.44, 5.0, 14.45], [5.68, 2.12, 14.45], [2.12, 1.44, 16.44], [5.0, 5.68, 16.44], [0.0, 3.56, 16.82], [0.0, 0.0, 17.76], [3.56, 3.56, 17.76], [3.56, 0.0, 18.7], [1.44, 5.0, 19.08], [5.68, 2.12, 19.08], [2.12, 1.44, 21.07], [5.0, 5.68, 21.07], [0.0, 3.56, 21.46], [0.0, 0.0, 22.39], [3.56, 3.56, 22.39], [3.56, 0.0, 23.33], [1.42, 5.01, 23.7], [5.71, 2.12, 23.7], [2.31, 1.65, 25.65], [4.8, 5.47, 25.66], [7.12, 3.56, 26.06], [7.12, 7.12, 25.38], [3.54, 3.55, 27.65], [3.56, 0.0, 27.98], [0.82, 5.52, 28.28], [6.29, 1.61, 28.28], [3.56, 0.0, 40.88], [5.7, 6.42, 39.5], [3.56, 0.0, 37.86], [5.69, 6.41, 36.33], [3.56, 0.0, 34.73], [5.68, 6.42, 33.19], [3.56, 0.0, 31.49], [4.3, 2.3, 30.1], [4.99, 4.28, 40.88], [7.12, 3.57, 39.5], [4.98, 4.28, 37.86], [7.12, 3.56, 36.33], [4.98, 4.28, 34.73], [7.12, 3.56, 33.2], [5.0, 4.29, 31.6], [5.83, 6.41, 30.07], [0.71, 5.7, 40.88], [2.85, 4.99, 39.5], [0.71, 5.7, 37.86], [2.84, 4.99, 36.33], [0.71, 5.7, 34.73], [2.85, 5.0, 33.17], [0.71, 5.72, 31.61], [1.28, 0.72, 30.07], [2.14, 2.85, 40.88], [4.27, 2.14, 39.5], [2.13, 2.85, 37.86], [4.27, 2.14, 36.33], [2.14, 2.85, 34.73], [4.26, 2.13, 33.18], [2.11, 2.84, 31.6], [2.81, 4.83, 30.1], [6.41, 1.43, 40.88], [1.42, 0.72, 39.5], [6.41, 1.43, 37.86], [1.42, 0.72, 36.33], [6.41, 1.43, 34.73], [1.43, 0.71, 33.19], [6.4, 1.41, 31.61], [7.12, 3.57, 30.1]], "largest_force_eV_per_A": 0.073}, "notes_on_the_results": {"warnings": ["The joined cell has rearranged, moving an atom of Ag in AgYTe₂ by 1.6 Å, and another search could end elsewhere."]}, "run_times": ["structure search with the learned potential PET-MAD and D3 (80 atoms): 127 s on 16 vCPUs (AMD EPYC).", "r²SCAN+rVV10 potentials and edges of a bulk crystal in our DFT code (8 atoms): 6 s on 16 vCPUs (AMD EPYC).", "HSE06 band edges of a bulk crystal in our DFT code (8 atoms): 19 s on 16 vCPUs (AMD EPYC).", "r²SCAN+rVV10 relaxation of a slab in our DFT code, 3 runs (40 to 80 atoms): 24 to 171 s each on 16 vCPUs (AMD EPYC, Intel Xeon).", "r²SCAN+rVV10 single point of a slab in our DFT code, 3 runs (40 to 80 atoms): 22 to 343 s each on 16 vCPUs (AMD EPYC)."]}